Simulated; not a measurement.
{"subject": "Segregation of S to the Σ7 (321)[-111] symmetric tilt boundary of Rh (fcc)", "series": ["Guests at the Σ7 (321)[-111] symmetric tilt boundary of Rh (fcc), in which the guest changes", "S at the grain boundaries of Rh (fcc), in which the boundary changes", "S at the Σ7 (321)[-111] symmetric tilt boundary of fcc metals, in which the host changes"], "method": "Plane-wave PAW r²SCAN, at a cutoff of 450 eV, with no spin–orbit coupling, zero-point energy or entropy. The periodic cell has 144 sites and one guest for every 0.81 nm² of the boundary, 8.5 Å from its images. Its size is fixed, and its second boundary, whose atoms are held, is 12.4 Å away. The learned potential PET-MAD proposed forms at the boundary from 62 starts. r²SCAN relaxed 9 of those forms, mostly the likeliest to be lowest. The perfect crystal, in a cell of 108 sites, was searched likewise. The starts had the guest both on sites and in holes, and an atom that it replaces goes to the perfect crystal. A guest beside a vacancy wasn't tried, and a large one may lie lower there. Relaxations ran to 0.015 eV/Å, looser than the program's default, on 5 k-points with a Gaussian smearing of 0.25 eV. Each energy is a single point on 29 k-points, at a smearing of 0.15 eV, with a search for lower electronic states, extrapolated to no smearing. In those the program solves a few k-points and interpolates to the rest, which isn't its default, and the search's trials take a coarser mesh. The other cells' meshes are about as dense. The other methods are such single points on r²SCAN's lowest structures, scaled to their own volume of Rh: PBEsol (360 eV, lengths × 0.9943) and RPBE (360 eV, lengths × 1.0142). Neighbours are an element's atoms up to 1.25 times as far as its nearest. A segregation energy is a form's energy less that of the guest's lowest form in the perfect crystal, so a negative one means that the boundary binds it. Whether the guest would dissolve or precipitate isn't tested.", "known_errors": "In our tests on 14 cases in metals, twice the area moved the lowest segregation energy by 0.04 eV on average (6% of the mean size, and at most 0.20 eV), and the change in the work of separation by 0.05 eV on average (5% of the mean size, and at most 0.39 eV). Harder searches on other potentials found a form over 0.05 eV lower, in the bulk or at the boundary, in none of 40 random cases, and on the faces in 1 of 40.", "lab_check": "This sort missed its lab check, of segregation energies in metals. Differences between guests' enthalpies in one metal were off by 0.43 eV, or 139% of their measured size. The median of three of our higher-energy boundaries stood for a polycrystal. Ours is the lowest site's energy at 0 K, while a measurement is made hot, and averages over many sites.", "clean_boundary": {"method": "r²SCAN", "crystal": "fcc", "sigma": 7, "disorientation_deg": 38.21, "energy_J_m2": 1.349, "excess_volume_A": 0.25, "work_of_separation_J_m2": 4.01, "roomiest_hole_radius_A": 2.13, "roomiest_hole_radius_in_the_bulk_A": 1.9, "repeat_in_coincidence_cells": 1, "found_by": "A search of 1,778 trials on interatomic potentials, ranked by the learned PET-MAD, varied the grains' slide, the boundary's number of atoms and its repeat, at the crystal's composition. r²SCAN relaxed the lowest candidates, and this is the lowest of those that ended soundly, or the simplest that ties with it."}, "in_the_perfect_crystal": [{"form": "in place of Rh", "r²SCAN": {"site_without_the_guest": {"neighbours": "12 Rh at a mean 2.69 Å", "Voronoi_volume_A3": 13.7}, "guest_off_that_site_A": 0.58, "guest_to_neighbours_A": {"Rh": [2.33, 2.33, 2.34, 2.34, 2.76, 2.76, 2.77, 2.77]}, "guest_Voronoi_volume_A3": 13.6, "largest_move_of_the_host_A": 0.03, "guest_Bader_charge_e": -0.33}}, {"form": "interstitial", "r²SCAN": {"nearest_site_of_the_clean_cell_A": 1.9, "guest_to_neighbours_A": {"Rh": [2.13, 2.13, 2.13, 2.13, 2.13, 2.13]}, "guest_Voronoi_volume_A3": 9.7, "largest_move_of_the_host_A": 0.23, "guest_Bader_charge_e": -0.2, "above_the_lowest_eV": 0.86}}], "at_the_boundary": [{"form": "in place of Rh, 0.5 Å from the plane", "such_places_per_nm2": 7.4, "r²SCAN": {"site_without_the_guest": {"neighbours": "9 Rh at a mean 2.58 Å", "Voronoi_volume_A3": 14.0}, "guest_off_that_site_A": 0.55, "guest_to_neighbours_A": {"Rh": [2.29, 2.3, 2.31, 2.32, 2.34, 2.55, 2.84]}, "guest_Voronoi_volume_A3": 12.9, "largest_move_of_the_host_A": 0.49, "guest_Bader_charge_e": -0.36, "segregation_energy_eV": -1.55}}, {"form": "in place of Rh, 0.4 Å from the plane (the roomiest site)", "such_places_per_nm2": 7.4, "r²SCAN": {"site_without_the_guest": {"neighbours": "10 Rh at a mean 2.68 Å", "Voronoi_volume_A3": 14.9}, "guest_off_that_site_A": 0.62, "guest_to_neighbours_A": {"Rh": [2.28, 2.34, 2.34, 2.34, 2.48]}, "guest_Voronoi_volume_A3": 14.3, "largest_move_of_the_host_A": 0.33, "guest_Bader_charge_e": -0.33, "segregation_energy_eV": -1.45}}, {"form": "interstitial, 0.5 Å from the plane", "such_places_per_nm2": 7.4, "r²SCAN": {"nearest_site_of_the_clean_cell_A": 2.11, "guest_to_neighbours_A": {"Rh": [2.24, 2.24, 2.26, 2.31, 2.31, 2.32, 2.57, 2.66, 2.71]}, "guest_Voronoi_volume_A3": 10.8, "largest_move_of_the_host_A": 0.15, "guest_Bader_charge_e": -0.37, "segregation_energy_eV": -1.41}}, {"form": "in place of Rh, 1.0 Å from the plane", "such_places_per_nm2": 7.4, "r²SCAN": {"site_without_the_guest": {"neighbours": "11 Rh at a mean 2.69 Å", "Voronoi_volume_A3": 14.5}, "guest_off_that_site_A": 0.75, "guest_to_neighbours_A": {"Rh": [2.27, 2.31, 2.32, 2.33, 2.76]}, "guest_Voronoi_volume_A3": 14.6, "largest_move_of_the_host_A": 0.2, "guest_Bader_charge_e": -0.35, "segregation_energy_eV": -0.91}}, {"form": "near a site of Rh, whose atom it has pushed into a hole, 0.8 Å from the plane", "such_places_per_nm2": 7.4, "r²SCAN": {"site_without_the_guest": {"neighbours": "9 Rh at a mean 2.58 Å", "Voronoi_volume_A3": 14.0}, "guest_off_that_site_A": 0.6, "guest_to_neighbours_A": {"Rh": [2.2, 2.22, 2.25, 2.28, 2.56, 2.64]}, "guest_Voronoi_volume_A3": 13.0, "largest_move_of_the_host_but_for_the_pushed_atom_A": 0.41, "guest_Bader_charge_e": -0.33, "segregation_energy_eV": -0.39}}, {"form": "near a site of Rh, whose atom it has pushed into a hole, 1.3 Å from the plane", "such_places_per_nm2": 7.4, "r²SCAN": {"site_without_the_guest": {"neighbours": "10 Rh at a mean 2.68 Å", "Voronoi_volume_A3": 14.9}, "guest_off_that_site_A": 0.83, "guest_to_neighbours_A": {"Rh": [2.2, 2.25, 2.27, 2.28, 2.32, 2.46]}, "guest_Voronoi_volume_A3": 12.2, "largest_move_of_the_host_but_for_the_pushed_atom_A": 0.4, "guest_Bader_charge_e": -0.33, "segregation_energy_eV": -0.32}}, {"form": "in place of Rh, 2.6 Å from the plane (the tightest site)", "such_places_per_nm2": 7.4, "r²SCAN": {"site_without_the_guest": {"neighbours": "12 Rh at a mean 2.67 Å", "Voronoi_volume_A3": 13.5}, "guest_off_that_site_A": 0.7, "guest_to_neighbours_A": {"Rh": [2.29, 2.29, 2.33, 2.35, 2.43, 2.71]}, "guest_Voronoi_volume_A3": 13.3, "largest_move_of_the_host_A": 0.13, "guest_Bader_charge_e": -0.33, "segregation_energy_eV": -0.16}}], "lowest_form": {"segregation_energy_eV": {"r²SCAN": -1.55, "PBEsol": -1.66, "RPBE": -1.42}, "agreement": "The methods agree on the sign. In r²SCAN, PBEsol and RPBE the boundary binds the guest. They span 0.24 eV, or 14% of the largest."}, "cohesion": {"method": "The cell is parted at the weakest cut that was found for the clean boundary (others may be as weak) by 13 Å of vacuum, with a dipole correction, and relaxed. The change in the work of separation is the guest's energy on the faces less that in its lowest form at the boundary (Rice and Wang's measure), so a positive one strengthens it and a negative one embrittles it. This is ideal brittle parting, with no plasticity, and it matters only as far as the guest gathers there. r²SCAN relaxed 6 of the potential's forms on the faces.", "lab_check": "This sort passed its lab check, of the sign of a guest's effect on cohesion in metals. Most of those measurements are loose, and the size of the change is unchecked.", "doubts": ["Some of these results are doubtful; see the notes after them."], "with_the_guest_in_its_lowest_form_on_or_just_under_either_face": {"form": "added, 1.1 Å beyond the outermost plane of a face", "r²SCAN": {"guest_to_neighbours_A": {"Rh": [2.24, 2.26, 2.26]}, "largest_move_of_the_host_A": 0.12, "guest_Bader_charge_e": -0.35, "change_in_work_function_eV": 0.21, "segregation_energy_eV": -3.52}, "change_in_work_of_separation_eV_per_guest": {"r²SCAN": -1.97, "PBEsol": -1.91, "RPBE": -1.94}, "at_this_coverage": {"r²SCAN": {"J_m2": -0.39, "percent_of_the_clean_work": -9.7}}, "agreement": "The methods agree on the sign. In r²SCAN, PBEsol and RPBE it lowers the work of this parting, which may not be the easiest. They span 0.06 eV, or 3% of the largest.", "on_another_form": "In PBEsol the change is that of another of r²SCAN's forms there, which lies lower in that method."}, "with_the_guest_left_where_that_cut_finds_it": {"form": "in place of Rh, 0.2 Å beneath the outermost plane of a face", "r²SCAN": {"site_without_the_guest": {"neighbours": "6 Rh at a mean 2.62 Å"}, "guest_off_that_site_A": 0.39, "guest_to_neighbours_A": {"Rh": [2.33, 2.37, 2.38, 2.4, 2.78, 2.82]}, "largest_move_of_the_host_A": 0.07, "guest_Bader_charge_e": -0.42, "change_in_work_function_eV": 0.06, "segregation_energy_eV": -3.49}, "change_in_work_of_separation_eV_per_guest": {"r²SCAN": -1.94, "PBEsol": -1.91, "RPBE": -1.8}, "at_this_coverage": {"r²SCAN": {"J_m2": -0.38, "percent_of_the_clean_work": -9.6}}, "agreement": "The methods agree on the sign. In r²SCAN, PBEsol and RPBE it lowers the work of this parting, which may not be the easiest. They span 0.14 eV, or 7% of the largest."}, "notes_on_the_results": {"doubts": ["A form on the faces that relaxed about 0.2 eV lower isn't counted, since in it the guest and another defect lie apart.", "In r²SCAN, on the faces, the cell without the guest is magnetic, which may be an artefact."]}}, "structure": {"about": "The lowest form at the boundary, relaxed in r²SCAN, in Å, from the guest outwards. The boundary is normal to z.", "cell": [[8.777, -4.105, 0.0], [2.194, 8.21, 0.0], [0.0, 0.0, 24.875]], "atoms": "S 0.00 0.00 0.00; Rh 0.82 -0.58 2.06; Rh -1.37 -1.74 0.63; Rh 1.79 0.88 -1.17; Rh -1.44 0.93 1.57; Rh -0.54 2.18 -0.68; Rh 1.60 -1.87 -0.63; Rh -0.45 0.55 -2.75; Rh -0.47 -2.08 -2.23; Rh 3.09 -0.31 0.71; Rh -2.63 -0.62 -1.72; Rh 0.75 2.08 2.62; Rh -3.57 -0.30 0.69; Rh 0.75 -3.21 1.61; Rh 2.83 2.19 1.05; Rh 1.76 -0.90 -3.23; Rh -1.42 -0.89 3.59; Rh 0.81 3.85 0.68; Rh -2.63 2.01 -2.24; Rh 1.80 3.50 -1.72; Rh -1.41 3.54 2.06; Rh -2.64 -3.22 -1.23; Rh 2.97 0.60 3.14; Rh 3.99 -0.60 -1.74; Rh -3.75 2.16 1.06; Rh 2.94 -2.07 2.62; Rh 1.76 1.74 -3.74; Rh -0.42 3.20 -3.23; Rh -2.56 3.79 -0.35; Rh 0.75 0.29 4.62; Rh -1.45 1.77 4.12; Rh 1.85 -4.40 -0.35; Rh 1.76 -3.50 -2.74; Rh 0.74 -2.35 4.13; Rh -3.63 0.57 3.14; Rh -3.60 -2.06 2.56; Rh -1.45 -3.49 3.10; Rh -0.43 -1.19 -4.77; Rh 3.95 2.03 -2.23; Rh -2.62 0.27 -4.25; Rh -2.63 -2.37 -3.76; Rh 3.96 -3.14 -1.16; Rh -4.92 -1.92 -0.65; Rh 5.16 0.95 1.58; Rh -0.42 1.46 -5.27; Rh 2.95 3.23 3.60; Rh -0.43 -3.82 -4.25; Rh 3.96 0.28 -4.26; Rh -4.81 -0.88 -3.22; Rh 2.97 -4.68 2.07; Rh 3.96 -2.36 -3.75; Rh 0.74 2.94 5.15; Rh 1.78 0.00 -5.77; Rh -2.62 4.69 -2.76; Rh -3.63 3.22 3.60; Rh 2.93 -1.17 5.15; Rh 1.77 -2.64 -5.28; Rh -2.62 2.92 -4.78; Rh -1.45 0.00 6.12; Rh -1.46 -2.63 5.65; Rh -3.64 -1.17 5.14; Rh -1.45 4.40 4.61; Rh 2.94 1.47 5.65; Rh 2.93 -3.82 4.63; Rh 5.15 1.76 4.12; Rh 0.73 -1.48 6.67; Rh -3.65 1.47 5.65; Rh -2.61 -1.49 -6.30; Rh 1.77 2.63 -6.29; Rh -0.41 4.10 -5.77; Rh 0.74 1.16 7.14; Rh -0.41 -0.31 -7.29; Rh -1.47 2.63 6.66; Rh 1.78 -5.28 -4.77; Rh -2.61 1.15 -6.79; Rh -0.41 -2.96 -6.79; Rh 0.74 -4.11 6.14; Rh -4.80 0.00 -5.77; Rh 3.97 -1.48 -6.30; Rh 3.98 1.15 -6.78; Rh -2.62 5.57 -5.29; Rh -0.41 2.33 -7.80; Rh 2.93 -0.30 7.66; Rh 1.79 -1.77 -7.81; Rh -3.64 4.11 6.13; Rh 2.93 -2.95 7.16; Rh -3.65 -0.31 7.65; Rh -1.46 -1.76 8.18; Rh 1.79 0.87 -8.32; Rh 0.73 3.80 7.66; Rh -2.60 3.80 -7.29; Rh 1.79 -4.41 -7.29; Rh -1.47 0.87 8.67; Rh -1.46 5.26 7.15; Rh 2.92 2.34 8.18; Rh 2.93 -5.58 6.67; Rh -2.61 -0.60 -8.85; Rh 0.71 -0.60 9.21; Rh -3.66 2.34 8.18; Rh 0.72 -3.23 8.69; Rh -2.60 -3.24 -8.32; Rh -4.79 -1.77 -7.81; Rh -0.41 -2.08 -9.31; Rh 1.78 3.50 -8.84; Rh 3.98 -0.60 -8.84; Rh 3.98 -3.23 -8.32; Rh -0.39 0.59 -9.83; Rh -2.60 2.03 -9.31; Rh 0.71 2.03 9.67; Rh -1.49 3.50 9.21; Rh 5.11 0.87 8.69; Rh 2.90 -2.07 9.67; Rh 3.98 2.03 -9.31; Rh 1.77 -0.89 -10.35; Rh -3.68 -2.07 9.67; Rh 1.80 -3.52 -9.83; Rh 2.91 0.59 10.20; Rh 2.90 -4.70 9.21; Rh -3.67 0.59 10.19; Rh -0.42 3.21 -10.35; Rh -1.52 -0.89 10.72; Rh -1.48 -3.51 10.19; Rh 1.80 1.69 -10.88; Rh -2.59 4.69 -9.83; Rh -2.59 -2.42 -10.88; Rh -4.81 -0.89 -10.35; Rh -1.49 1.69 11.24; Rh 0.70 -2.42 11.24; Rh 2.87 3.21 10.72; Rh -2.47 0.44 -11.41; Rh -3.71 3.21 10.72; Rh -0.47 -1.18 -11.73; Rh 0.82 0.44 11.77; Rh 3.99 -2.42 -10.88; Rh -0.28 -3.66 -11.41; Rh 4.11 0.44 -11.41; Rh -2.66 2.93 -11.73; Rh 5.09 1.69 11.24; Rh 0.63 2.93 12.10; Rh 2.83 -1.18 12.10; Rh 3.01 -3.66 11.77; Rh -1.38 4.55 11.77; Rh -3.76 -1.18 12.10; Rh 1.73 -5.28 -11.73"}, "run_times": ["relaxations with the learned potential PET-MAD, which propose the guest's sites, 3 runs (108 to 144 atoms): 82 to 432 s each on 16 vCPUs (AMD EPYC).", "r²SCAN relaxation, 16 runs (108 to 145 atoms): 100 to 1,128 s each on 8 vCPUs (AMD EPYC, Intel Xeon).", "r²SCAN single point, with a search for lower electronic states, in the DFT code, 17 runs (108 to 145 atoms): 33 to 136 s each on one H200.", "r²SCAN single point, with a search for lower electronic states, in the DFT code (108 atoms): 38 s on one H100.", "PBEsol stresses of the perfect crystal, for its lattice, in the DFT code (1 atoms): 6 s on 16 vCPUs (AMD EPYC).", "PBEsol single point, with a search for lower electronic states, in the DFT code, 2 runs (108 atoms): 144 to 395 s each on 8 vCPUs (AMD EPYC).", "RPBE stresses of the perfect crystal, for its lattice, in the DFT code (1 atoms): 5 s on 16 vCPUs (AMD EPYC).", "RPBE single point, with a search for lower electronic states, in the DFT code, 2 runs (108 atoms): 247 to 441 s each on 8 vCPUs (AMD EPYC).", "r²SCAN single point, with a search for lower electronic states, in the DFT code (144 atoms): 1,452 s on 16 vCPUs (AMD EPYC).", "PBEsol single point, with a search for lower electronic states, in the DFT code, 5 runs (144 to 145 atoms): 23 to 39 s each on one H200.", "RPBE single point, with a search for lower electronic states, in the DFT code, 5 runs (144 to 145 atoms): 32 to 45 s each on one H200.", "r²SCAN relaxation (144 atoms): 1,046 s on 16 vCPUs (AMD EPYC).", "r²SCAN relaxation, 11 runs (144 to 145 atoms): 22 to 39 s each on one H200."]}